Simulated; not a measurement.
{"formula": "Cm2(CN2)NCl", "space_group": "Cmmm", "property": "magnetic ground state among collinear orders", "method": {"name": "r²SCAN", "program": "dft", "known_error": "On compounds of Ce, Yb and the actinides in our tests, it told rightly whether a magnet has a net moment or is an antiferromagnet in 29 of 41, and gave moments to 30 of 43 that have no magnetic order."}, "notes": ["The moments are spins alone, and a site's is that within a sphere whose radius is about 0.4 of its atom's shortest bond.", "A label such as Cm1 counts that element's sites, in the structure's order.", "The values with spin–orbit coupling rest on a further run, with no atom moved and the spins started along c. All the others leave it out.", "Nearly all the compounds of Cm from which the hull is built are copies of like elements' compounds, so a missing competing phase is likelier than usual.", "The fillings of the 5f orbitals in these states weren't compared, so some of the difference between them may not be a coupling of the spins.", "The gap in r²SCAN is typically 20 to 30% too narrow, by our tests.", "With spin–orbit coupling a gap in r²SCAN is usually too narrow, so it needn't be nearer the real one than the gap without."], "caution": "Some of these results are doubtful; see the notes after them.", "structure": {"cell": {"a": 9.31, "b": 13.173, "c": 3.795}, "sites": [["Cm", "4g", 0.2116, 0, 0], ["Cm", "4j", 0, 0.3647, 0.5], ["C", "4e", 0.25, 0.25, 0], ["N", "4h", 0.3449, 0, 0.5], ["N", "8p", 0.1719, 0.3248, 0], ["Cl", "4j", 0, 0.1235, 0.5]], "relaxed_in": "r²SCAN", "starting_structure": "a guess, made by putting other elements into another crystal's structure, with its cell estimated from like compounds, by learned potentials and a fit to DFT's volumes"}, "values": {"magnetic_order": "antiferromagnetic", "kind_of_order_is_decided_in_this_method": true, "net_moment_μB_per_formula_unit": 0.0, "site_moments_μB": {"Cm1": [6.26, -6.26], "Cm2": [6.28, -6.28]}, "with_spin_orbit": {"sizes_of_spin_moments_μB": {"Cm": 6.09}}, "without_it_on_the_same_k_points": {"sizes_of_spin_moments_μB": {"Cm": 6.27}}, "list_of_orders": [{"order": "the ground state's order (spins opposed in all of the Cm2–Cm2 pairs at 3.57 Å, none of the Cm1–Cm1 pairs at 3.94 Å, all at 5.38 Å and half of the Cm2–Cm2 pairs at 5.56 Å)", "energy_meV_per_magnetic_atom": -23}, {"order": "spins opposed in all of the Cm2–Cm2 pairs at 3.57 Å, all of the Cm1–Cm1 pairs at 3.94 Å, all at 5.38 Å and all of the Cm2–Cm2 pairs at 5.56 Å", "energy_meV_per_magnetic_atom": -23}, {"order": "spins opposed in all of the Cm2–Cm2 pairs at 3.57 Å, all of the Cm1–Cm1 pairs at 3.94 Å, all at 5.38 Å and none of the Cm2–Cm2 pairs at 5.56 Å", "energy_meV_per_magnetic_atom": -23}, {"order": "parallel spins", "energy_meV_per_magnetic_atom": 0}]}, "ground_state": {"method": "r²SCAN", "program": "dft", "energy_above_hull_meV_per_atom": 0}, "notes_on_the_results": {"notes": ["By their coarse meshes of k-points, the list's energies can be several meV off.", "Spins are opposed in all of the Cm2–Cm2 pairs at 3.56 Å and in half of the Cm1–Cm2 pairs at 3.74 Å.", "This is the lowest state found from 24 collinear starts. The list's distances and energies, per Cm, are from rougher runs with fewer k-points, on the structure relaxed from parallel spins. With the two compared states relaxed and with the full k-points, this state lies 23 meV per Cm below parallel spins. The list leaves out further states, from −23 up."]}}